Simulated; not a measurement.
{"reaction": "Ru(CH3)Cp(CO)2 + SiH4 → Ru(SiH3)(CH3)(CO)2 + CpH", "what": "Silylation in the gas: the SiH3 of SiH4 takes the place of Cp on Ru, and that leaves with its H.", "abbreviations": {"CpH": "cyclopentadiene, C5H6", "Cp": "cyclopentadienyl, C5H5"}, "about": "One reaction of two uncharged molecules in the gas. The first is a precursor for atomic layer or chemical vapour deposition, a fragment of one or the product of its earlier exchanges, and the other a co-reactant, etchant, by-product or radical that it may meet. Such reactions run where doses overlap, and are only analogues of those on a surface. The reaction was listed by rule, so the same pair may react faster in another way, and its molecules may never have been made. Each is taken as a monomer, though some, such as BH3 and many of Al's, dimerise. Formulas show which atoms are joined, and no multiple bonds.", "method": {"program": "PySCF 2.15.1, in Gaussian basis sets with density fitting. Elements beyond Kr have scalar-relativistic core potentials, and lighter ones no relativity.", "search": "The learned potential OrbMol-v2 searched each molecule's shapes, conformers and spins. It sought the path from random guesses with the bonds half made, and by drawing the free molecules together, and followed each saddle down on both sides. Isomers of one complex are taken to interconvert freely.", "structures": "The lowest few forms of each molecule and the lowest path's saddles were relaxed in ωB97X-D3(BJ), in def2-TZVP with def2-SVP on C and H. So were that path's intermediates, and the reactants' complex and the deepest one where the potential binds them by over 34 kJ/mol, in one whole spin. That functional also gave the harmonic vibrations (by finite differences), the dipoles, the Mayer bond orders and the Hirshfeld charges, whose free atoms are spherical, spin-restricted Hartree–Fock ones.", "energies": "Single points on those structures in def2-TZVPD, with no counterpoise correction. ωB97M-V is the main method, and each molecule has the spin that is lowest in it. Open shells are unrestricted, and so is a singlet saddle, pair's complex or molecule with a partly filled d shell, where ωB97X-D3(BJ) finds that lower. Those states were tested for stability only in that functional, from which the others start. The d⁰ molecules of Cr, Ru and Os were tested too, unless a doubt says otherwise, but are taken as open shells only where all four functionals prefer that by 8 kJ/mol or more, since exact exchange favours it. Other singlet molecules are restricted and untested. r²SCAN has no exact exchange, and usually puts barriers too low. Spin–orbit coupling is left out, but for the levels of free O, OH and halogen atoms, which are from separate first-order PBE0 runs in our DFT code.", "thermal_terms": "Ideal gases at 1 bar, of rigid rotors with unscaled harmonic vibrations, each in one conformer. The entropy of modes under about 100 cm⁻¹ is damped by Grimme's formula. All the methods share these terms.", "rates": "Transition-state theory from the free reactants over each saddle, with Eckart's tunnelling. That is in series with their meeting, as hard spheres 5 Å across, and with the products' parting, by detailed balance with such a meeting (or for a single product, with its falling apart at kT/h). They're forward rates, in the limit of high pressure, with any complex in a steady state. An error of 10 kJ/mol changes one eightfold at 300 °C. The shared entropies' error can be tenfold too, and isn't in the spread."}, "known_errors": ["Against measurements on small molecules, ωB97M-V missed three of our five marks. Its reaction enthalpies are off by 7 kJ/mol on average (8%) in 27 cases with no transition metal, which passed, and by 20 (24%) in 14 with one, which missed. Its 16 rates of abstraction are off threefold on average, which passed. Its 12 other rates are off twentyfold, and their changes between like cases by 106%, which missed. The worst are its only two of transition metals: Ti(NMe2)4 with NH3 is ten million times too slow, for no known reason, and Fe(CO)4 with H2, which changes spin, 20,000 times too fast. Its 20 activation energies are off by 7 kJ/mol (42%), which missed. In that order CCSD(T), which lacks that Ti case, is off by 6%, 16%, elevenfold, eightfold and 21%. Four more cases have no calculated rate. Nearly all the rates are of silanes and germanes, and none is of Mo, W, Ru, Rh or Ir, nor of an exchange between centres, a silylation, an addition to an oxo or a transfer of O.", "In 47 random cases with a rate, most of them small, a separate search from other random starts gave one over ten times higher in 1 (2%), by 300,000 times, and over ten times lower in 2.", "DFT refines only the potential's lowest saddle for a stage, unless that fails. "], "molecules": {"Ru(CH3)Cp(CO)2": {"spin": "singlet", "reacting_bonds": ["Ru–C 2.25 Å, order 0.38; summed over that group's 5 donor atoms, 1.84"], "charges_e": ["Ru +0.33"], "dipole_D": 3.07, "symmetry_number": 1}, "SiH4": {"spin": "singlet", "reacting_bonds": ["H–Si 1.48 Å, order 0.96"], "dipole_D": 0.0, "symmetry_number": 12}, "Ru(SiH3)(CH3)(CO)2": {"spin": "singlet", "reacting_bonds": ["Ru–Si 2.29 Å, order 1.05"], "charges_e": ["Ru +0.33"], "dipole_D": 2.51, "symmetry_number": 1}, "CpH": {"spin": "singlet", "reacting_bonds": ["H–C 1.11 Å, order 0.92"], "dipole_D": 0.49, "symmetry_number": 2}}, "reaction_enthalpy_at_298_K_kJ_mol": {"ωB97M-V": 184.0, "PW6B95-D3(BJ)": 178.3, "PBE0-D3(BJ)": 168.0, "r²SCAN-D4": 170.2, "range": "16.0 kJ/mol, 9% of their mean size", "signs": "agree"}, "of_which_zero_point_kJ_mol": -0.3, "reaction_entropy_at_298_K_J_mol_K": 62.2, "ωB97M-V_reaction_free_energy_at_1_bar_kJ_mol": {"100 °C": 160.7, "200 °C": 154.4, "300 °C": 148.0, "400 °C": 141.6}, "paths": [{"whole_spin": "singlet", "tries": 152, "path": "The lowest found. A lower one may exist.", "stages": [{"imaginary_mode_cm-1": "736i", "enthalpy_over_the_free_reactants_at_298_K_kJ_mol": {"ωB97M-V": 160.6, "PW6B95-D3(BJ)": 160.8, "PBE0-D3(BJ)": 146.2, "r²SCAN-D4": 143.1, "range": "17.7 kJ/mol, 12% of their mean size", "signs": "agree"}, "of_which_zero_point_kJ_mol": -0.5, "entropy_at_298_K_J_mol_K": -133.8, "parting": ["Ru–C 2.27 Å, order 0.39; summed over that group's 5 donor atoms, 1.17", "H–Si 2.39 Å, order 0.07"], "forming": ["Ru–Si 2.37 Å, order 0.90", "H–C 1.68 Å, order 0.30"], "other_bonds_between_the_two": ["Ru–H 1.60 Å, order 0.60"], "charge_on_the_first_reactants_atoms_e": 0.11, "structure_Å": "Ru 0.00 0.00 0.00; C -0.39 -2.05 -0.47; H -0.30 -2.76 0.38; H -1.36 -2.24 -0.95; H 0.41 -2.29 -1.19; C 0.87 2.14 0.11; H 0.21 3.00 0.17; C 1.23 1.52 -1.16; H 0.70 1.65 -2.10; C 2.45 0.86 -0.99; H 2.96 0.28 -1.76; C 3.01 1.27 0.29; H 3.98 0.95 0.68; C 2.10 2.05 0.94; H 2.20 2.48 1.94; C 1.22 -0.74 1.33; O 1.85 -1.26 2.12; C -1.47 0.38 -1.18; O -2.37 0.53 -1.85; Si -1.73 -0.57 1.51; H -2.26 0.60 2.28; H -1.27 -1.55 2.53; H -0.30 1.25 0.94; H -2.92 -1.17 0.84"}], "lowest_complexes_found": [{"what": "the products' complex", "enthalpy_over_the_free_reactants_at_298_K_kJ_mol": {"ωB97M-V": 46.3, "PW6B95-D3(BJ)": 49.8, "PBE0-D3(BJ)": 34.9, "r²SCAN-D4": 44.1, "range": "14.9 kJ/mol, 34% of their mean size", "signs": "agree"}, "entropy_at_298_K_J_mol_K": -150.9, "parting": ["Ru–C 2.16 Å, order 0.50; summed over that group's 5 donor atoms, 2.19", "H–Si 5.42 Å, order 0.00"], "forming": ["Ru–Si 2.43 Å, order 0.77", "H–C 1.10 Å, order 0.95"], "charge_on_the_first_reactants_atoms_e": 0.09}]}], "rates": {"°C": [100, 200, 300, 400], "log10_rate_constant_cm3_per_molecule_and_s": {"ωB97M-V": [-35.9, -31.0, -27.8, -25.4], "PW6B95-D3(BJ)": [-36.0, -31.0, -27.8, -25.5], "PBE0-D3(BJ)": [-33.9, -29.4, -26.4, -24.3], "r²SCAN-D4": [-33.5, -29.1, -26.2, -24.1], "range": [2.5, 1.9, 1.6, 1.4]}, "ωB97M-V_log10_chance_per_collision": [-26.5, -21.7, -18.5, -16.2], "ωB97M-V_limited_at_300_°C_by": "a saddle", "ωB97M-V_tunnelling_factor_at_the_highest_saddle": [1.0, 1.0, 1.0, 1.0]}, "doubts": ["Some of these results are doubtful; see the notes after them."], "notes_on_the_results": {"doubts": ["On the potential the singlet saddle's descent towards the reactants stops in a strained form, about 134 kJ/mol over them. The way between the two wasn't sought, so the barrier may be higher."]}, "run_times": ["search over shapes, conformers and spins, with the learned potential OrbMol-v2, 4 runs (5 to 19 atoms): 13 to 166 s each on 4 vCPUs (AMD EPYC, Intel Xeon).", "ωB97X-D3(BJ) relaxations and vibrations, and single points in four functionals, in PySCF, 2 runs (13 to 19 atoms): 937 to 2,860 s each on 8 vCPUs (AMD EPYC).", "ωB97X-D3(BJ) relaxations and vibrations, and single points in four functionals, in PySCF, 2 runs (5 to 11 atoms): 24 to 154 s each on 4 vCPUs (AMD EPYC).", "search for a reaction's path, with the learned potential OrbMol-v2, 2 runs (24 atoms): 1,098 to 1,774 s each on 16 vCPUs (AMD EPYC).", "ωB97X-D3(BJ) saddle search and vibrations, and single points in four functionals, in PySCF (24 atoms): 2,112 s on 16 vCPUs (AMD EPYC).", "ωB97X-D3(BJ) relaxation of a complex, its vibrations, and single points in four functionals, in PySCF (24 atoms): 3,417 s on 16 vCPUs (AMD EPYC)."]}